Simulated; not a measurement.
{"title": "Electromigration barriers: the divacancy in RuSi", "crystal": {"formula": "RuSi", "structure": "CsCl type", "space group": "Pm-3m (221)"}, "method": "Plane-wave PAW DFT in our DFT code, in a periodic cell of 108 sites, at the perfect crystal's lattice at 0 K, with no spin–orbit coupling or zero-point energy. The learned potential PET-MAD proposed the starting structures, and gives none of the values. Structures and vibrations are r²SCAN's, without spin, with 0.25 eV of Gaussian smearing and k-points about 0.25 Å⁻¹ apart. Energies are single points on an interpolated mesh that is three times as fine, extrapolated from 0.15 eV of smearing to none, each with a search for lower electronic and magnetic states at 0.36 Å⁻¹. PBEsol and RPBE take those structures, scaled to their own volumes of the crystal. The smooth cutoff's middle is 450 eV in r²SCAN and 360 eV in the others. Each energy is corrected to zero pressure, by r²SCAN's stress and bulk modulus. The vibrations of form 2 were run separately, in 4 minutes on an H100, and aren't among its listed runs.", "lab_check": "This method missed its lab check. The main method differed from the measured values of 12 energies of vacancies' formation and migration by 12% on average; 5 elements' activation energies of self-diffusion by 3% on average; 5 elements' diffusion coefficients at high temperatures by a factor of 6.9 on average (all too low); 7 tracers' activation energies in compounds by 27% on average (5 too high); and 4 tracers' diffusion coefficients in compounds by a factor of 110 on average (all too low). Those are in Al, Co, Cu, Mo, MoSi2, Ni2Si, Ni3Al, NiAl, TiAl and W, and we found no firm value for Ru, Rh or Ir. Only the compounds' tracers were outside our limits. Compounds were taken as exactly stoichiometric, though a slight excess of one element can move their energies by more than these misses.", "our_tests": "In r²SCAN, in five or six crystals of high symmetry, cells of over twice the size moved 24 single defects' formation energies by 2% on average (0.13 eV at most), and 10 vacancies' barriers by 2% (0.08 eV). One of those cells' 9 searches for an interstitial missed its lowest form, by 0.2 eV. Denser k-points moved such energies by under 1% on average, and prefactors by up to threefold. A second search, on another potential, repeated 20 of 20 defects' barriers, and VASP's single points differed on 13 by under 1% on average (0.04 eV at most). A search can still miss a lower form or route. ", "about": "As this defect travels it carries 1 Ru atom the other way and 1 Si atom the other way. A migration barrier is the highest saddle of the lowest route found on which the defect advances without end, over the lowest form that has the same atoms, which needn't lie on that route. How much it carries depends on its number too, so the activation energy adds its formation energy, with atoms taken from or given to the bulk. That is an effective energy at 300 °C, with the chemical potentials that the bulk's single defects set at the exact composition. Rates are from classical harmonic transition-state theory, with the forms in equilibrium with each other, and are poor for barriers under about 0.15 eV. All methods use r²SCAN's vibrations of all the free atoms, in which any mode under 1.0 THz counts as that, but for a saddle's unstable one. Diffusion is that of a walk on the listed hops. A hop with no prefactor of its own takes that of r²SCAN's limiting one, and a form with no vibrations of its own takes the entropy of r²SCAN's lowest. The walk's count of parallel paths can be threefold off. The temperatures stand for a working chip, an accelerated test and the hottest step in making its wiring, at zero pressure. The current's force isn't calculated here. Lengths are in Å, volumes in Å³, charges in e and moments in μB. Bader charges are rough, and are left out where the program found their basins unstable.", "search": {"about": "The potential tried hops of near atoms of either element into an empty site, and of two in a chain where one alone fell back. The defect had to stay within about 5 Å across, with at most three further misplaced atoms or empty sites. It sought no saddle over 7 eV. r²SCAN screened the likely hops by single points, and refined the lowest routes by climbing-image elastic bands.", "on the potential": {"forms": 57, "elastic bands": 121}}, "binding energy of form 1 against its parts far apart (Si vacancy and Ru vacancy), in eV, positive if bound": {"PBEsol": -0.23, "RPBE": -0.19}, "supercell": [[8.7413, 8.7413, 0.0], [8.7413, 0.0, 8.7413], [8.7413, -8.7413, 0.0]], "forms, with energies over each method's lowest": [{"form": 1, "energy, eV": {"PBEsol": 0.0, "RPBE": 0.01}}, {"form": 2, "energy, eV": {"PBEsol": 0.0, "RPBE": 0.0}}, {"form": 3, "energy, eV": {"PBEsol": 1.33, "RPBE": 1.24}}], "hops, with energies likewise": [{"hop": 1, "from form": 2, "to form": 2, "moves": ["Si goes 2.47 Å along about ⟨010⟩, from Si's site to Si's site"], "saddle, eV": {"PBEsol": 0.8, "RPBE": 0.73}}, {"hop": 2, "from form": 3, "to form": 2, "moves": ["Ru goes 2.0 Å along about ⟨211⟩, from Si's site to Ru's site"], "saddle, eV": {"PBEsol": 2.4, "RPBE": 2.21}}], "directions": {"in any direction": {"limiting hop": {"PBEsol": 2, "RPBE": 2}, "migration barrier, eV": {"PBEsol": 2.4, "RPBE": 2.21, "spread": "0.38 eV, or 16% of their mean size"}, "form 1 isn't on this route, whose barrier from its own lowest form is, in eV": {"PBEsol": 2.4, "RPBE": 2.21}, "activation energy, with its formation, eV": {"PBEsol": 4.31, "RPBE": 3.72, "spread": "0.59 eV, or 15% of their mean size"}, "rates": {"prefactor with thermal expansion, as used, THz": 59.0, "prefactor in a method with another limiting hop or lowest form, from r²SCAN's vibrations of those, with thermal expansion, as used, THz": {"RPBE": 31.0}, "log10 of the passages over one such saddle each way, per second, over the number of defects in the lowest form": {"100 °C": {"PBEsol": -18.6, "RPBE": -16.4, "spread": 4.9}, "300 °C": {"PBEsol": -7.3, "RPBE": -6.0, "spread": 3.1}, "400 °C": {"PBEsol": -4.2, "RPBE": -3.1, "spread": 2.6}}}, "log10 of the defect's own diffusion coefficient at 300 °C, in cm²/s": {"PBEsol": -23.7, "RPBE": -22.0}}}, "for reference, copper's vacancy, calculated alike": {"migration barrier, eV": {"PBEsol": 0.82, "RPBE": 0.69}, "activation energy, with its formation, eV": {"PBEsol": 2.07, "RPBE": 1.68}}, "run_times": ["r²SCAN relaxation of the crystal, and its stresses in each functional, in our DFT code (2 atoms): 18 s on 16 vCPUs (AMD EPYC).", "r²SCAN relaxation in our DFT code, 4 runs (106 to 108 atoms): 10 to 71 s each on 16 vCPUs (AMD EPYC).", "r²SCAN single point, with a search for lower electronic states, in our DFT code (108 atoms): 209 s on 16 vCPUs (AMD EPYC).", "PBEsol single point, with a search for lower electronic states, in our DFT code, 6 runs (106 to 108 atoms): 12 to 29 s each on one H200.", "RPBE single point, with a search for lower electronic states, in our DFT code, 6 runs (106 to 108 atoms): 12 to 18 s each on one H200.", "r²SCAN vibrations in our DFT code, 4 runs (106 to 108 atoms): 12 to 323 s each on one H200.", "search for forms and paths on a learned potential (106 atoms): 957 s on 16 vCPUs (AMD EPYC).", "r²SCAN single points on proposed structures in our DFT code, 2 runs (106 atoms): 138 to 188 s each on 16 vCPUs (AMD EPYC).", "r²SCAN climbing-image elastic band in our DFT code, 2 runs (106 atoms): 256 to 372 s each on 16 vCPUs (AMD EPYC).", "r²SCAN single point, with a search for lower electronic states, in our DFT code, 5 runs (106 atoms): 17 to 23 s each on one H200."]}